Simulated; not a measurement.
{"formula": "Pt5Bi2", "space_group": "C2/c", "property": "orbital make-up of the electronic states", "method": {"name": "r²SCAN, with Löwdin's projections of the states", "program": "our DFT code", "known_error": "In our tests on 61 crystals, our DFT code and VASP agreed within 0.05 eV on a centre and 1 point on a share nine times in ten, but another choice of orbitals often changes a share by 10 to 60% of itself, and typically moves a centre by 0.1 eV, or by 0.3 for an early metal's d and 0.7 for a metal's p."}, "notes": ["Our DFT code projects the states on free atoms' orbitals, made orthogonal by Löwdin's method, and our own script averages over energy, so counts and shares are approximate.", "A shell's centre is the mean energy of the middle 80% of its filled states, over all its element's atoms, and its marks are the means around their 10% and 90% points. Its count includes its share of the bonds, so a formally empty shell has one too.", "Energies are from the Fermi level, and states are counted down to −12 eV, or −17 for Bi 6s and Bi 6p. A shell may have gaps between its marks, so its centre is a mean and needn't be a level. Weight in a distant band can pull a mark far out, and the centre too.", "Densities of states are of both spins, and are converged to about 5%, except beside narrow peaks and in dips. Those at the Fermi level are averaged over about 0.1 eV, so beside a steep edge they take in its tail.", "The rest of the states lies in shells that aren't named, such as most elements' outer s, or in no orbital, as between the atoms. Most metals' empty p shells aren't projected on, so their neighbours' counts and shares take in part of that weight.", "These states are calculated without spin–orbit coupling, which would split Bi 6p and Pt 5d."], "values": {"filled_shells": {"Pt 5d": {"electrons_per_atom": 9.0, "centre_eV": -3.13, "lower_mark_eV": -5.4, "upper_mark_eV": -1.1}, "Bi 6s": {"electrons_per_atom": 1.8, "centre_eV": -11.27, "lower_mark_eV": -12.6, "upper_mark_eV": -4.0}, "Bi 6p": {"electrons_per_atom": 3.0, "centre_eV": -4.09, "lower_mark_eV": -6.5, "upper_mark_eV": -1.0}}, "states_at_the_fermi_level_per_eV_per_atom": 0.55, "mean_states_per_eV_per_atom_in_ranges_from_the_fermi_level": {"−1.5 to 0 eV": 0.95, "−0.3 to 0 eV": 0.55, "0 to 0.3 eV": 0.51, "0 to 1.5 eV": 0.46}, "shares_at_the_fermi_level_percent": {"Pt 5d": 61, "Bi 6p": 20, "Bi 6s": 4, "the rest": 15}, "states_at_the_fermi_level_per_eV_per_atom_of_its_element": {"Pt 5d": 0.46, "Bi 6s": 0.083, "Bi 6p": 0.39}}, "structure": {"cell": {"a": 11.814, "b": 6.51, "c": 7.351, "beta": 102.05}, "sites": [["Pt", "4e", 0, 0.1167, 0.25], ["Pt", "8f", 0.1076, 0.2002, 0.6071], ["Pt", "8f", 0.1289, 0.2021, 0.9789], ["Bi", "8f", 0.1673, 0.4291, 0.3136]], "relaxed_in": "r²SCAN", "starting_structure": "a guess, made by putting other elements into another crystal's structure, and relaxing or resizing it with learned potentials"}, "ground_state": {"method": "r²SCAN", "program": "our DFT code", "energy_above_hull_meV_per_atom": 59, "magnetic_order": "none"}, "notes_on_the_results": {"notes": ["Within 1.5 eV of the Fermi level the density of states, per eV and atom and averaged over about 0.1 eV, is highest (1.80) at the lower end of that range. Within 1.5 eV of the Fermi level it is lowest (0.30) at +1.45 eV."]}, "run_times": {"this_property": ["Our DFT code, r²SCAN single point with density of states (14 atoms, 180 k-points, 1,296-point k-mesh for the density of states): 2.6 min on 16 vCPUs (Intel Xeon)."]}}